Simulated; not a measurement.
{"series": "Adsorption of compounds of Ru on a free monolayer of MoS₂, with one top S in 16 missing", "what_changes": "the ligands", "about": "These values are gathered from the members' own records, and the series may have further members that aren't given here. A pair of members is compared in the methods that have both. The methods disagree on it if two put it in opposite orders, each by more than any stated margin, and it's otherwise too close to tell if one is within that margin. Signs are counted likewise. A percentage is null where the mean size is within the margin. Agreement between methods doesn't show that they're right.", "quantities": [{"quantity": "adsorption energy, in eV", "methods_and_checks": ["Plane-wave PAW DFT, with one adsorbate in a periodic slab's cell. A learned potential proposed the poses, r²SCAN+rVV10 relaxed the best, and the other functionals took its lowest structure, which they relaxed again on metals and left as it was elsewhere, so another form may be lower in them. Each value is for the lowest structure found in which the adsorbate stays whole, counted from the clean slab and the free adsorbate, and is negative for binding. A member that reacted in every start, or in effect in its lowest structure, is missing. Reactions weren't searched for and no barrier was calculated, so a member with no remark on a lower product may be only metastable too. Members can also differ in their cell, as each one's coverage shows, and unlike surfaces in their slab's thickness and in how fully they're ended."], "members": [{"member": "RuO4", "note": "0.7 per nm²; no bond to the surface; the search also met a lower product of a reaction, at -2.81 eV in r²SCAN+rVV10; its class is unchecked against measurements", "r²SCAN+rVV10": -0.45, "rev-vdW-DF2": -0.38, "RPBE-D3": -0.53, "HSE06-D3": -0.61, "ωB97M-V": -0.38}, {"member": "RuCp2", "note": "0.7 per nm²; no bond to the surface; its class is unchecked against measurements; its own record has a doubt", "r²SCAN+rVV10": -0.55, "rev-vdW-DF2": -0.52, "RPBE-D3": -0.63, "HSE06-D3": -0.8}, {"member": "Ru(EtCp)2", "note": "0.7 per nm²; no bond to the surface; its class is unchecked against measurements; its own record has a doubt", "r²SCAN+rVV10": -0.81, "rev-vdW-DF2": -0.78, "RPBE-D3": -0.89, "HSE06-D3": -1.14}], "agreement": {"margin": 0.05, "all methods": {"on_each_member's_sign": {"agree": 3, "disagree": 0}, "on_each_pair's_order": {"agree": 3, "disagree": 0}}, "rev-vdW-DF2 against r²SCAN+rVV10": {"on_each_member's_sign": {"agree": 3, "disagree": 0}, "on_each_pair's_order": {"agree": 3, "disagree": 0}, "mean_difference": 0.0433, "mean_absolute_difference_as_percent_of_the_mean_size": 7.2, "mean_absolute_difference_in_changes_between_members_as_percent_of_their_mean_size": 11.1}, "RPBE-D3 against r²SCAN+rVV10": {"on_each_member's_sign": {"agree": 3, "disagree": 0}, "on_each_pair's_order": {"agree": 3, "disagree": 0}, "mean_difference": -0.08, "mean_absolute_difference_as_percent_of_the_mean_size": 13.3, "mean_absolute_difference_in_changes_between_members_as_percent_of_their_mean_size": 0.0}, "HSE06-D3 against r²SCAN+rVV10": {"on_each_member's_sign": {"agree": 3, "disagree": 0}, "on_each_pair's_order": {"agree": 3, "disagree": 0}, "mean_difference": -0.247, "mean_absolute_difference_as_percent_of_the_mean_size": 40.9, "mean_absolute_difference_in_changes_between_members_as_percent_of_their_mean_size": 47.2}}}]}